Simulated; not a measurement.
{"material": "amorphous Al₅₂Ta₃₅Si₈Ti₅ oxide", "family": "silicate, aluminate and oxynitride glasses", "design": {"Al": 52, "Mg": 0, "Sr": 0, "La": 0, "Y": 0, "Sc": 0, "Ta": 35, "Ti": 5, "nitrogen": 0}, "nominal_atomic_percent": {"Al": 17.84, "Ta": 12.01, "Si": 2.74, "Ti": 1.72, "O": 65.69}, "method": "One small cell of this glass, which a learned potential quenched from the melt. r²SCAN in the DFT code relaxed the atoms without spin, in a cell whose volume the potential had set, and HSE06 was run on the result. A gap lies between a cell's highest filled and lowest empty levels at Γ, so tail and defect states count. The formation energy is from the elements' crystals and O₂ and N₂ molecules, with no correction. The quench is many orders of magnitude faster than any real melt's, and the glass has no hydrogen or pores, so a deposited film may be denser or lighter. This composition may crystallise or unmix when it is really melted.", "check_against_measurements": "None of these values has been checked against measurements.", "atoms_in_the_cell": {"Al": 15, "O": 53, "Si": 2, "Ta": 9, "Ti": 2}, "shows_crystalline_order": false, "formation_energy_ev_per_atom": -3.058, "r2scan_gap_ev": 3.325, "hse06_gap_ev": 4.597, "relaxation": {"converged": true, "steps": 13, "energy_change_ev": -0.334, "largest_force_left_ev_per_angstrom": 0.045}, "structure_from_the_learned_potential": {"cubic_cell_side_angstrom": 10.268, "positions_angstrom": {"Al": [[3.645, 3.285, 1.11], [5.965, 7.078, 2.541], [6.6, 1.38, 7.688], [0.938, 2.905, 9.753], [10.186, 5.573, 6.241], [5.848, 3.721, 9.803], [6.3, 1.571, 1.913], [0.315, 1.85, 4.529], [2.121, 3.396, 6.654], [8.868, 4.948, 0.423], [5.371, 4.06, 6.856], [3.056, 4.925, 8.668], [7.619, 1.33, 5.122], [9.921, 8.135, 0.001], [9.906, 1.229, 7.445]], "O": [[10.041, 1.027, 2.691], [0.768, 10.002, 0.83], [6.558, 7.393, 9.107], [1.008, 8.566, 9.094], [1.658, 3.801, 8.434], [1.275, 4.608, 5.639], [3.133, 2.235, 5.653], [0.14, 9.903, 6.818], [3.587, 5.398, 4.356], [8.173, 9.918, 5.229], [8.893, 4.989, 2.219], [0.282, 1.423, 9.059], [2.518, 6.536, 8.532], [4.259, 0.755, 2.818], [8.473, 9.131, 10.131], [3.677, 4.306, 7.142], [3.916, 10.197, 5.264], [5.996, 1.321, 6.039], [7.867, 2.273, 1.532], [8.233, 7.684, 7.056], [5.5, 3.699, 5.12], [8.884, 2.397, 4.406], [5.394, 7.864, 1.02], [1.267, 0.314, 4.485], [4.95, 8.199, 3.444], [10.136, 7.922, 1.76], [10.019, 8.414, 4.149], [0.525, 7.149, 6.772], [2.514, 4.507, 1.729], [2.595, 0.754, 8.005], [0.919, 3.126, 3.456], [7.323, 4.694, 9.858], [2.536, 8.665, 6.881], [2.378, 2.093, 0.318], [6.115, 10.202, 1.303], [4.132, 3.194, 3.143], [6.26, 0.043, 8.733], [4.177, 4.385, 9.908], [3.508, 9.676, 0.233], [0.943, 6.171, 3.267], [6.464, 1.56, 3.683], [9.103, 6.032, 4.929], [8.247, 1.56, 7.087], [7.636, 7.458, 2.75], [2.433, 9.011, 2.634], [5.77, 5.375, 2.873], [6.353, 5.43, 7.213], [5.905, 2.929, 8.193], [10.022, 3.583, 0.548], [9.246, 6.487, 9.865], [0.775, 2.061, 6.316], [5.335, 2.638, 0.867], [9.147, 5.014, 7.528]], "Si": [[4.856, 4.518, 3.849], [1.652, 7.672, 7.827]], "Ta": [[0.635, 9.532, 2.749], [2.019, 0.255, 9.785], [6.641, 9.036, 10.041], [4.654, 1.582, 4.578], [1.99, 4.723, 3.518], [2.302, 0.155, 6.189], [9.264, 6.646, 3.184], [7.759, 6.184, 8.15], [4.267, 9.278, 2.075]], "Ti": [[9.277, 8.713, 5.916], [9.304, 2.775, 2.37]]}}, "structure_relaxed_by_dft": {"cubic_cell_side_angstrom": 10.268, "positions_angstrom": {"Al": [[3.636, 3.271, 1.065], [5.941, 7.075, 2.574], [6.571, 1.355, 7.704], [0.926, 2.887, 9.745], [10.166, 5.579, 6.22], [5.88, 3.735, 9.826], [6.192, 1.538, 1.982], [0.348, 2.011, 4.669], [2.131, 3.425, 6.704], [8.912, 4.987, 0.434], [5.389, 4.079, 6.903], [3.087, 4.98, 8.681], [7.608, 1.23, 5.153], [9.995, 8.197, 10.246], [9.878, 1.163, 7.475]], "O": [[9.982, 0.961, 2.357], [0.808, 9.81, 0.727], [6.622, 7.38, 9.224], [1.064, 8.606, 8.977], [1.669, 3.856, 8.485], [1.22, 4.543, 5.629], [3.09, 2.237, 5.674], [0.117, 9.893, 6.721], [3.548, 5.367, 4.362], [8.063, 9.784, 5.288], [8.92, 5.081, 2.21], [0.299, 1.397, 9.058], [2.614, 6.602, 8.476], [4.342, 0.83, 2.762], [8.504, 9.159, 10.136], [3.686, 4.31, 7.165], [3.842, 10.22, 5.14], [5.942, 1.293, 6.064], [7.762, 2.342, 1.659], [8.274, 7.688, 7.16], [5.514, 3.72, 5.175], [8.908, 2.219, 4.393], [5.365, 7.883, 1.062], [1.196, 0.453, 4.397], [4.922, 8.199, 3.472], [10.135, 7.921, 1.76], [10.041, 8.49, 4.099], [0.552, 7.105, 6.78], [2.515, 4.463, 1.734], [2.624, 0.677, 7.952], [0.841, 3.133, 3.418], [7.363, 4.699, 9.879], [2.515, 8.67, 6.715], [2.37, 2.078, 0.288], [6.146, 10.149, 1.381], [4.177, 3.176, 3.193], [6.262, 0.044, 8.783], [4.2, 4.412, 9.921], [3.551, 9.74, 0.228], [0.96, 6.182, 3.298], [6.457, 1.497, 3.751], [9.09, 6.219, 4.952], [8.223, 1.51, 7.072], [7.606, 7.486, 2.749], [2.452, 9.066, 2.638], [5.759, 5.381, 2.931], [6.326, 5.459, 7.31], [5.927, 2.927, 8.216], [9.997, 3.556, 0.538], [9.304, 6.508, 9.84], [0.78, 2.057, 6.42], [5.316, 2.616, 0.848], [9.12, 4.997, 7.484]], "Si": [[4.848, 4.519, 3.904], [1.704, 7.684, 7.74]], "Ta": [[0.653, 9.553, 2.709], [2.06, 0.219, 9.747], [6.681, 9.031, 10.069], [4.64, 1.606, 4.586], [1.952, 4.725, 3.506], [2.247, 0.171, 6.127], [9.245, 6.718, 3.151], [7.791, 6.182, 8.194], [4.317, 9.286, 2.11]], "Ti": [[9.236, 8.635, 5.885], [9.329, 2.641, 2.3]]}}, "run_times": ["a learned potential's quench at 7 K/ps in LAMMPS, 4 melts to a run, 4 runs (397 to 402 atoms): 3,673 to 4,606 s each on 4 vCPUs (AMD EPYC).", "a learned potential's quench of 6 small cells in LAMMPS (79 atoms): 196 s on 4 vCPUs (AMD EPYC).", "r²SCAN relaxation, 6 runs (79 to 82 atoms): 37 to 93 s each on 16 vCPUs (AMD EPYC, Intel Xeon).", "r²SCAN single point, 6 runs (79 to 82 atoms): 8 to 12 s each on 16 vCPUs (AMD EPYC, Intel Xeon).", "HSE06 single point, 6 runs (79 to 82 atoms): 16 to 35 s each on 16 vCPUs (AMD EPYC, Intel Xeon)."]}